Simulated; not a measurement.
{"material": "P6₃/mmc Cr₂AlC(0001) on P6₃mc BeO(11-20)", "family": "metals on semiconductors and insulators", "design": {"substrate": "BeO", "film": "Cr2AlC", "fit": 1}, "method": "One abrupt interface between two stoichiometric slabs in vacuum, at 0 K, with the film strained to the substrate. Indices are on the axes of each space group's standard setting. Each crystal was relaxed beforehand in r²SCAN+rVV10 in VASP. The learned potential PET-MAD ranked its faces and endings, and with D3 chose the arrangement, and but for magnetic metals and some other magnets set the film's thinning and inner displacements and each slab's far face, which DFT holds as they are. r²SCAN+rVV10 in our DFT code (PAW, 480 eV, dipole correction) relaxed up to 6 Å on each side of the interface, and the same atoms of each slab alone, for up to three pairs of endings. The values are those of the pair with the highest work of separation less the cost of its two cuts, which is the potential's less what the bare slabs gain in DFT. Band edges are those of the unstrained bulk crystals in HSE06, plus any spin–orbit shift from r²SCAN in VASP, lined up by the atoms' potentials in each slab's middle, and followed to the interface along any field there.", "check_against_measurements": {"summary": "The barriers were compared with published measurements on 249 pairs, whatever face was measured and with a pair's two barriers related by its measured gap, and were 0.45 eV off for electrons and 0.53 for holes (root mean square), with the largest misses on wide gaps. Their differences between two substrates under one metal beat predicting none, though for electrons only narrowly without the gaps of over 5 eV, but those between two metals on one substrate didn't: they were 0.44 eV off against 0.38, though 70% of those measured at 0.2 eV or more had the right sign. The works were compared with those of 62 pairs, mostly from liquid drops on ceramics or glass and then raised by 28% (the median by which the solid metals' calculated surface energies exceed their liquids' measured surface tensions), and were 0.76 J/m² too high on average, most of all on nitrides, SiC and diamond, and their differences were worse than predicting none (1.04 against 0.54 J/m²). The dipole is unchecked. Where two metals' barriers were calculated to differ by 0.65 eV or more, the measured difference was typically a third of that, so a ranking of metals is the calculation's, and may not hold in real contacts. The 25 electron barriers that were calculated at 0.6 eV or less, with 1.5 eV or more for holes, were 0.5 eV too low on average. About a fifth of the library was added after this comparison: most of its magnets, ordered alloys and semimetals, every crystal of over 24 atoms, and those with Pr, Nd or a noble gas. Eleven electron barriers with those metals, seven of them Cr's, were then 0.77 eV off, or 0.43 without Cr on BN, which was 2.2 eV too low. Three more were stopped unfinished.", "properties": {"electron barrier": {"bar": "missed, with an error in a change of substrate of 0.63 eV, against a bar of 0.40 and 1.31 for predicting no change", "least_change_taken_as_resolved": "0.65 eV"}, "hole barrier": {"bar": "missed, with an error in a change of substrate of 0.80 eV, against a bar of 0.40 and 1.71 for predicting no change", "least_change_taken_as_resolved": "0.8 eV"}}, "failed": {"a barrier's change between two metals on one substrate": "an error of 0.44 eV, against a bar of 0.40 and 0.38 for predicting no change", "work of separation": "an error in a change of 1.04 J/m², against a bar of 0.45 and 0.54 for predicting no change"}}, "known_limit": "Against measurements of liquid metals on crystals with a gap, this method's works of separation did worse than predicting no change. They are those of ideal, clean faces, and can be many times the measured ones, above all on diamond, SiC and nitrides.", "warnings": ["Cr₂AlC is taken to have no magnetic order, and so has no spin here, whether or not r²SCAN would give it a moment.", "Nothing tests how far the two crystals would react in time, or whether this interface could be grown. Other faces, endings or oxygen contents can give very different values."], "substrate": {"formula": "BeO", "space_group": "P6_3mc", "lattice_lengths_A": [2.689, 2.689, 4.366], "face": "(11-20)", "cells_in_the_ending": 1, "outer_planes_before_relaxing": "Be₂O₂, Be₂O₂ at 1.3 Å, Be₂O₂ at 2.7 Å", "on_the_relaxed_bare_face": "each element's outermost atom lies at a depth of 0.0 Å for O and 0.2 Å for Be", "hse06_gap_eV": 9.59, "r2scan_rvv10_gap_without_spin_orbit_coupling_eV": 8.51, "spin_orbit_coupling_included": false, "bare_ionisation_energy_eV": 8.56, "bare_electron_affinity_eV": -1.03}, "film": {"formula": "Cr2AlC", "space_group": "P6_3/mmc", "lattice_lengths_A": [2.824, 2.824, 12.603], "face": "(0001)", "cells_in_the_ending": 1, "outer_planes_before_relaxing": "Cr, C at 1.1 Å, Cr at 2.1 Å", "on_the_relaxed_bare_face": "each element's outermost atom lies at a depth of 0.0 Å for Cr, 1.0 Å for C and 4.2 Å for Al", "note": "The lattice lengths are the unstrained crystal's, and the bare levels the strained film's.", "bare_work_function_eV": 4.75}, "fit": "6 cells of Cr₂AlC(0001) on 2 of BeO(11-20), with [1-100] along [1-100], in 40.7 Å² and 144 atoms; the film is strained by +3.1% and −4.8% in the plane and +0.4% along its normal", "values": {"electron_barrier_eV": 4.33, "hole_barrier_eV": 5.26, "work_of_separation_J_per_m2": 1.37, "shortest_distance_across_A": 2.07, "interface_dipole_eV": 1.45}, "standard_errors": {}, "definitions": {"electron_barrier_eV": "The substrate's conduction edge less the Fermi level.", "hole_barrier_eV": "The Fermi level less the substrate's valence edge.", "work_of_separation_J_per_m2": "The energy to part the interface into two relaxed slabs, with the film still strained.", "shortest_distance_across_A": "The shortest distance between an atom of the substrate and one of the film.", "interface_dipole_eV": "How far joining raises the film's levels against the substrate's, from where a common vacuum level puts them."}, "search": ["the learned potential PET-MAD, with D3's dispersion, relaxed 32 placings of 2 pairs of endings, and has a work of separation of 1.45 J/m² for this one", "BeO ends, before relaxing and in one cell of its face, in Be₂O₂, Be₂O₂ at 1.3 Å, Be₂O₂ at 2.7 Å", "Cr₂AlC ends, before relaxing and in one cell of its face, in Cr, C at 1.1 Å, Cr at 2.1 Å"], "other_endings": ["in the same DFT with Cr₂AlC ending in Al, Cr at 2.1 Å, which ranks 0.93 J/m² behind: electron barrier 4.45 eV, hole barrier 5.14 eV, dipole +1.10 eV and work of separation 0.42 J/m², with a bare work function of 4.52 eV for Cr₂AlC and Al–O nearest across (its joined cell's furthest atom, of Al, moved 0.35 Å)"], "bonding": "shortest distance across 2.07 Å (Cr–O, the film's atom first); contacts within 1.17 times their covalent radii and 0.7 Å of both atoms' shortest: Cr–O 12.3 per nm² at 2.07–2.37 Å, Cr–Be 14.8 per nm² at 2.29–2.61 Å", "structure": {"cell_A": [[0.0, 4.657, 0.0], [-8.732, 0.0, 0.0], [0.0, 0.0, 40.96]], "symbols": "Be Be O O Be Be O O Be Be O O Be Be O O Be Be O O Be Be O O Be Be O O Be Be O O Be Be O O Be Be O O Be Be O O Be Be O O Be Be O O Be Be O O Be Be O O Be Be O O Be Be O O Be Be O O Be Be O O Be Be O O Be Be O O Be Be O O Be Be O O Be Be O O Al Cr C Cr Al Cr C Cr Al Cr C Cr Al Cr C Cr Al Cr C Cr Al Cr C Cr Al Cr C Cr Al Cr C Cr Al Cr C Cr Al Cr C Cr Al Cr C Cr Al Cr C Cr", "substrate_atoms": 96, "positions_from_the_learned_potential_A": [[-0.11, 0.61, 6.97], [-2.29, 4.05, 6.97], [-1.61, 0.76, 6.79], [-3.79, 3.9, 6.79], [-8.73, 3.09, 8.06], [-2.18, 1.57, 8.06], [-1.65, 3.11, 8.09], [-3.83, 1.55, 8.09], [-0.0, 0.77, 9.46], [-2.19, 3.89, 9.46], [-1.65, 0.78, 9.45], [-3.83, 3.88, 9.45], [-0.0, 3.1, 10.78], [-2.18, 1.55, 10.78], [-1.65, 3.1, 10.78], [-3.83, 1.55, 10.78], [-0.0, 0.78, 12.13], [-2.18, 3.88, 12.13], [-1.65, 0.78, 12.13], [-3.83, 3.88, 12.13], [-0.0, 3.1, 13.47], [-2.18, 1.55, 13.47], [-1.65, 3.1, 13.47], [-3.83, 1.55, 13.47], [-0.0, 0.78, 14.82], [-2.18, 3.88, 14.82], [-1.65, 0.78, 14.82], [-3.83, 3.88, 14.82], [-0.0, 3.1, 16.16], [-2.18, 1.55, 16.16], [-1.65, 3.1, 16.16], [-3.83, 1.55, 16.16], [-0.0, 0.77, 17.47], [-2.18, 3.88, 17.49], [-1.65, 0.78, 17.52], [-3.83, 3.89, 17.53], [-0.01, 3.09, 18.79], [-2.19, 1.56, 18.83], [-1.66, 3.11, 18.85], [-3.83, 1.56, 18.9], [-0.01, 0.73, 20.13], [-2.16, 3.9, 20.21], [-1.66, 0.78, 20.21], [-3.82, 3.9, 20.25], [-8.65, 3.0, 21.36], [-2.15, 1.68, 21.43], [-1.48, 3.08, 21.45], [-3.77, 1.68, 21.79], [-4.47, 0.61, 6.97], [-6.66, 4.05, 6.97], [-5.98, 0.76, 6.79], [-8.16, 3.9, 6.79], [-4.36, 3.09, 8.06], [-6.55, 1.57, 8.06], [-6.01, 3.11, 8.09], [-8.19, 1.55, 8.09], [-4.37, 0.77, 9.46], [-6.55, 3.89, 9.46], [-6.02, 0.78, 9.45], [-8.2, 3.88, 9.45], [-4.37, 3.1, 10.78], [-6.55, 1.55, 10.78], [-6.02, 3.1, 10.78], [-8.2, 1.55, 10.78], [-4.37, 0.78, 12.13], [-6.55, 3.88, 12.13], [-6.02, 0.78, 12.13], [-8.2, 3.88, 12.13], [-4.37, 3.1, 13.47], [-6.55, 1.55, 13.47], [-6.02, 3.1, 13.47], [-8.2, 1.55, 13.47], [-4.37, 0.78, 14.82], [-6.55, 3.88, 14.82], [-6.02, 0.78, 14.82], [-8.2, 3.88, 14.82], [-4.37, 3.1, 16.16], [-6.55, 1.55, 16.16], [-6.02, 3.1, 16.16], [-8.2, 1.55, 16.16], [-4.37, 0.78, 17.49], [-6.55, 3.88, 17.47], [-6.01, 0.77, 17.51], [-8.2, 3.88, 17.5], [-4.37, 3.11, 18.83], [-6.55, 1.55, 18.81], [-6.0, 3.09, 18.82], [-8.2, 1.54, 18.83], [-4.38, 0.76, 20.19], [-6.57, 3.87, 20.12], [-5.98, 0.74, 20.18], [-8.18, 3.87, 20.12], [-4.53, 3.17, 21.49], [-6.6, 1.53, 21.43], [-6.09, 3.03, 21.4], [-8.16, 1.48, 21.41], [-0.92, 1.56, 34.17], [-2.37, 0.8, 32.0], [-0.92, 0.05, 30.93], [-0.92, 1.62, 29.84], [-2.34, 0.89, 27.75], [-0.84, 1.62, 25.6], [-0.92, 0.09, 24.46], [-2.51, 0.83, 23.61], [-3.83, 1.56, 34.17], [-5.28, 0.8, 32.0], [-3.83, 0.05, 30.93], [-3.83, 1.62, 29.84], [-5.32, 0.88, 27.75], [-3.85, 1.6, 25.76], [-3.84, 0.0, 24.73], [-5.13, 0.8, 23.51], [-2.38, 3.89, 34.17], [-3.83, 3.13, 32.0], [-2.37, 2.37, 30.93], [-2.37, 3.95, 29.84], [-3.84, 3.22, 27.76], [-2.31, 3.96, 25.7], [-2.35, 2.36, 24.7], [-3.79, 3.08, 23.66], [-6.74, 1.56, 34.17], [-8.19, 0.8, 32.0], [-6.74, 0.05, 30.93], [-6.74, 1.62, 29.84], [-8.19, 0.87, 27.71], [-6.78, 1.62, 25.56], [-6.72, 0.09, 24.43], [-8.19, 0.91, 23.35], [-5.29, 3.89, 34.17], [-6.74, 3.13, 32.0], [-5.28, 2.37, 30.93], [-5.28, 3.95, 29.84], [-6.77, 3.2, 27.72], [-5.35, 3.95, 25.66], [-5.29, 2.36, 24.6], [-6.59, 3.17, 23.4], [-8.2, 3.89, 34.17], [-0.92, 3.13, 32.0], [-8.19, 2.37, 30.93], [-8.19, 3.95, 29.84], [-0.88, 3.21, 27.73], [-8.18, 3.97, 25.52], [-8.19, 2.44, 24.39], [-1.07, 3.16, 23.46]], "relaxed_positions_A": [[-0.11, 0.61, 6.97], [-2.29, 4.05, 6.97], [-1.61, 0.76, 6.79], [-3.79, 3.9, 6.79], [-8.73, 3.09, 8.06], [-2.18, 1.57, 8.06], [-1.65, 3.11, 8.09], [-3.83, 1.55, 8.09], [-0.0, 0.77, 9.46], [-2.19, 3.89, 9.46], [-1.65, 0.78, 9.45], [-3.83, 3.88, 9.45], [-0.0, 3.1, 10.78], [-2.18, 1.55, 10.78], [-1.65, 3.1, 10.78], [-3.83, 1.55, 10.78], [-0.0, 0.78, 12.13], [-2.18, 3.88, 12.13], [-1.65, 0.78, 12.13], [-3.83, 3.88, 12.13], [-0.0, 3.1, 13.47], [-2.18, 1.55, 13.47], [-1.65, 3.1, 13.47], [-3.83, 1.55, 13.47], [-0.0, 0.78, 14.82], [-2.18, 3.88, 14.82], [-1.65, 0.78, 14.82], [-3.83, 3.88, 14.82], [-0.0, 3.1, 16.16], [-2.18, 1.55, 16.16], [-1.65, 3.1, 16.16], [-3.83, 1.55, 16.16], [-0.0, 0.77, 17.49], [-2.18, 3.88, 17.51], [-1.66, 0.78, 17.51], [-3.83, 3.88, 17.52], [-0.01, 3.09, 18.82], [-2.19, 1.56, 18.85], [-1.66, 3.11, 18.85], [-3.83, 1.56, 18.9], [-0.02, 0.73, 20.15], [-2.16, 3.9, 20.25], [-1.67, 0.78, 20.2], [-3.83, 3.9, 20.25], [-8.65, 3.01, 21.4], [-2.12, 1.68, 21.47], [-1.49, 3.09, 21.46], [-3.75, 1.68, 21.78], [-4.47, 0.61, 6.97], [-6.66, 4.05, 6.97], [-5.98, 0.76, 6.79], [-8.16, 3.9, 6.79], [-4.36, 3.09, 8.06], [-6.55, 1.57, 8.06], [-6.01, 3.11, 8.09], [-8.19, 1.55, 8.09], [-4.37, 0.77, 9.46], [-6.55, 3.89, 9.46], [-6.02, 0.78, 9.45], [-8.2, 3.88, 9.45], [-4.37, 3.1, 10.78], [-6.55, 1.55, 10.78], [-6.02, 3.1, 10.78], [-8.2, 1.55, 10.78], [-4.37, 0.78, 12.13], [-6.55, 3.88, 12.13], [-6.02, 0.78, 12.13], [-8.2, 3.88, 12.13], [-4.37, 3.1, 13.47], [-6.55, 1.55, 13.47], [-6.02, 3.1, 13.47], [-8.2, 1.55, 13.47], [-4.37, 0.78, 14.82], [-6.55, 3.88, 14.82], [-6.02, 0.78, 14.82], [-8.2, 3.88, 14.82], [-4.37, 3.1, 16.16], [-6.55, 1.55, 16.16], [-6.02, 3.1, 16.16], [-8.2, 1.55, 16.16], [-4.37, 0.78, 17.52], [-6.55, 3.88, 17.5], [-6.01, 0.77, 17.5], [-8.2, 3.88, 17.49], [-4.37, 3.11, 18.86], [-6.54, 1.54, 18.84], [-6.0, 3.09, 18.82], [-8.2, 1.54, 18.82], [-4.36, 0.78, 20.26], [-6.57, 3.87, 20.16], [-5.98, 0.73, 20.19], [-8.18, 3.87, 20.12], [-4.54, 3.16, 21.51], [-6.62, 1.51, 21.46], [-6.09, 3.0, 21.41], [-8.17, 1.48, 21.39], [-0.94, 1.61, 34.16], [-2.39, 0.85, 31.99], [-0.94, 0.09, 30.92], [-0.94, 1.66, 29.83], [-2.35, 0.96, 27.76], [-0.88, 1.66, 25.63], [-0.94, 0.13, 24.48], [-2.52, 0.87, 23.64], [-3.85, 1.61, 34.16], [-5.3, 0.85, 31.99], [-3.85, 0.09, 30.92], [-3.85, 1.66, 29.83], [-5.36, 0.94, 27.76], [-3.87, 1.62, 25.79], [-3.87, 0.04, 24.71], [-5.19, 0.87, 23.55], [-2.4, 3.93, 34.16], [-3.85, 3.17, 31.99], [-2.39, 2.42, 30.92], [-2.39, 3.99, 29.83], [-3.86, 3.3, 27.77], [-2.35, 3.99, 25.71], [-2.36, 2.4, 24.71], [-3.81, 3.08, 23.68], [-6.76, 1.61, 34.16], [-8.21, 0.85, 31.99], [-6.76, 0.09, 30.92], [-6.76, 1.66, 29.83], [-8.21, 0.92, 27.73], [-6.79, 1.66, 25.6], [-6.76, 0.13, 24.45], [-8.22, 0.94, 23.39], [-5.31, 3.93, 34.16], [-6.76, 3.17, 31.99], [-5.3, 2.42, 30.92], [-5.31, 3.99, 29.83], [-6.79, 3.26, 27.73], [-5.36, 3.98, 25.68], [-5.32, 2.41, 24.63], [-6.65, 3.21, 23.43], [-8.22, 3.93, 34.16], [-0.94, 3.17, 31.99], [-8.21, 2.42, 30.92], [-8.22, 3.99, 29.83], [-0.89, 3.27, 27.74], [-8.21, 4.01, 25.55], [-8.21, 2.47, 24.43], [-1.06, 3.22, 23.49]], "largest_force_eV_per_A": 0.03}, "run_times": ["structure search with the learned potential PET-MAD and D3 (144 atoms): 258 s on 16 vCPUs (Intel Xeon).", "r²SCAN+rVV10 potentials and edges of a bulk crystal in our DFT code (4 atoms): 3 s on 16 vCPUs (AMD EPYC).", "HSE06 band edges of a bulk crystal in our DFT code (4 atoms): 4 s on 16 vCPUs (AMD EPYC).", "r²SCAN+rVV10 relaxation of a slab in our DFT code, 5 runs (48 to 144 atoms): 35 to 660 s each on 16 vCPUs (AMD EPYC, Intel Xeon).", "r²SCAN+rVV10 single point of a slab in our DFT code, 5 runs (48 to 144 atoms): 49 to 626 s each on 16 vCPUs (AMD EPYC, Intel Xeon)."]}